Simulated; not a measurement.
{"title": "F dissolved in Ni, between its sites and at its vacancies", "series": ["F in elemental metals, at vacancies", "F in elemental metals, between the sites", "Light impurities in Ni, at vacancies", "Light impurities in Ni, between the sites"], "method": "Plane-wave PAW DFT in VASP 6.6.1, in a neutral periodic cell of the ideal crystal, of fixed size, with no spin–orbit coupling. The crystal is treated as wholly ferromagnetic, even above its Curie point, and RPBE leads since r²SCAN overstates such metals' magnetism. No other magnetic order was tried. The learned potentials PET-MAD-S 1.6 and PET-OMAD-S 1.0 proposed structures and shaped the optimiser's steps, and give none of the values. RPBE relaxed them with quicker settings: a coarse 2×2×2 k-mesh, a smearing of 0.2 eV, a cutoff of 400 eV, and softer PAW datasets, some with fewer semicore shells. Those also gave the guest's force constants, by central differences with the host held still. Its final energies are single points at 500 eV, with the recommended or harder datasets, on a 6×6×6 mesh in the coarse mesh's density (Harris's energy), extrapolated from a smearing of 0.1 eV to none. For those each structure was given any symmetry that it had within 0.1 Å, and stretched to those datasets' lattice, which was relaxed at 800 eV. r²SCAN and PBEsol gave single points at those structures on the coarse mesh, stretched to each one's own lattice, and take RPBE's correction for the mesh and its force constants. Each relaxed its own gases and elements.", "search": "Each potential relaxed the guest from starts all over the crystal and within 2.8 Å of each vacancy, and shook the lowest forms. RPBE screened the unlike low ones by single points, and relaxed the likeliest. A lower form can be missed, and the guest meets no other defect or guest. Twenty random cases were searched again, harder and from another seed but with the same potentials. They gave no lower interstitial, and one trap that was 0.04 eV lower. ", "definitions": "A solution energy is that of putting one guest atom in the crystal, in the lowest form found, and is positive where that costs energy. It's static unless it has the zero-point energies, of the guest and the gas alone. At a vacancy the guest may take the empty site or lie beside it, and the removed atom joins the host. A binding energy is that gained when an interstitial guest meets a vacancy that is already there. A solubility is the guests per host atom in equilibrium with 1 bar of each named gas, for an ideal gas and guests that don't meet. Above about −2 it only says how far the guest's activity must fall for the solution to be dilute, and any compound that the guest forms with the host would cap it. Values at a temperature count the guest's own harmonic vibrations and its equivalent places, but not the host's vibrations, expansion, melting or changes of phase, which can be worth a decade or two. A relaxation volume is the defect's swelling of the crystal at a fixed shape: the rise in the cell's pressure times its volume, over the bulk modulus for an even scaling of the perfect crystal. A free crystal's can differ much where the crystal is anisotropic or its atoms shift under pressure, and a small one even in sign. The strain energy is roughly what the even swelling would release, and hasn't been taken off.", "known_errors": "We found no sound measurement for this sort of guest and host, so these values are unchecked. In tests, a still finer mesh moved solution and binding energies by up to 0.07 eV (6%) in eight cases, harder datasets at 600 eV by up to 0.04 eV (1%) in six, and a self-consistent density moved five solution energies by up to 0.03 eV (1%). Seventeen metals' vacancies were within 3% of a second program's. The fine mesh's own correction can be 0.6 eV (20 to 60%), so the other methods, which borrow it, aren't wholly independent. The cell's size wasn't tested. Relaxation volumes come from the coarse mesh, and were up to 12% off for five interstitials, and probably about 20% for copper's vacancy, though one doubtful test gave 50%.", "host": {"name": "Ni", "structure": "face-centred cubic", "space_group": "Fm-3m (225)", "RPBE lattice constants, Å": [3.554, 3.554, 3.554], "RPBE bulk modulus, under a uniform stretch with no relaxation, GPa": 175, "supercell": "108 sites, about 10 Å or more from their images", "moment, μB per atom": {"RPBE": 0.66, "r²SCAN": 0.73, "PBEsol": 0.61}}, "forms": {"as an interstitial": {"solution energy, eV": {"from F₂ gas": {"static": {"RPBE": 1.66, "r²SCAN": 1.1, "PBEsol": 1.86}, "with zero-point energies": {"RPBE": 1.71, "r²SCAN": 1.15, "PBEsol": 1.91}}, "from HF, leaving H₂": {"static": {"RPBE": 4.36, "r²SCAN": 3.93, "PBEsol": 4.66}, "with zero-point energies": {"RPBE": 4.33, "r²SCAN": 3.89, "PBEsol": 4.62}}}, "agreement": "RPBE, r²SCAN and PBEsol put the static solution energy from F₂ gas from 1.10 to 1.86 eV, a spread of 46% of RPBE's value.", "log₁₀ of the solubility in this form": {"under F₂": {"100 °C": {"RPBE": -27.3, "r²SCAN": -19.6, "PBEsol": -29.8}, "400 °C": {"RPBE": -17.0, "r²SCAN": -12.8, "PBEsol": -18.5}, "800 °C": {"RPBE": -12.2, "r²SCAN": -9.6, "PBEsol": -13.1}}, "under HF and H₂": {"100 °C": {"RPBE": -63.0, "r²SCAN": -57.1, "PBEsol": -67.0}, "400 °C": {"RPBE": -37.0, "r²SCAN": -33.7, "PBEsol": -39.2}, "800 °C": {"RPBE": -24.8, "r²SCAN": -22.8, "PBEsol": -26.2}}}, "RPBE's lowest form": {"form": "The guest lies 1.54 Å from the nearest site, which is one of Ni.", "guest's nearest atoms' distances, Å": {"Ni": [1.9, 1.9, 1.9, 1.9]}, "guest's Bader charge, e": -0.69, "guest's Bader volume, Å³": 7.7, "guest's moment, μB": 0.1, "change in the cell's moment, μB": 0.4, "quanta of the guest's vibrations, meV": [53, 53, 53], "relaxation volume, Å³": 15.9, "strain energy of the fixed cell, eV": 0.11, "atoms around the guest (x y z from it, Å)": "Ni 1.10 1.10 1.10; Ni -1.10 -1.10 1.10; Ni 1.10 -1.10 -1.10; Ni -1.10 1.10 -1.10; Ni 0.90 0.90 -2.69; Ni -0.90 -0.90 -2.69; Ni 0.90 -0.90 2.69; Ni -0.90 0.90 2.69; Ni -2.69 0.90 0.90; Ni 2.69 -0.90 0.90; Ni 0.90 -2.69 0.90; Ni -0.90 2.69 0.90; Ni -2.69 -0.90 -0.90; Ni 2.69 0.90 -0.90; Ni 0.90 2.69 -0.90; Ni -0.90 -2.69 -0.90"}}, "at a vacancy": {"lone vacancy's formation energy, eV": {"RPBE": 1.36, "r²SCAN": 1.52, "PBEsol": 1.6}, "solution energy, with the making of the vacancy, eV": {"from F₂ gas": {"static": {"RPBE": 0.6, "r²SCAN": 0.24, "PBEsol": 0.67}, "with zero-point energies": {"RPBE": 0.6, "r²SCAN": 0.23, "PBEsol": 0.66}}, "from HF, leaving H₂": {"static": {"RPBE": 3.3, "r²SCAN": 3.06, "PBEsol": 3.47}, "with zero-point energies": {"RPBE": 3.21, "r²SCAN": 2.97, "PBEsol": 3.38}}}, "binding energy, eV": {"static": {"RPBE": 2.42, "r²SCAN": 2.39, "PBEsol": 2.79}, "with zero-point energies": {"RPBE": 2.47, "r²SCAN": 2.44, "PBEsol": 2.84}}, "agreement": "RPBE, r²SCAN and PBEsol put the static binding energy from 2.39 to 2.79 eV, a spread of 17% of RPBE's value.", "log₁₀ of the vacancies per host atom that would trap half of the guests": {"100 °C": {"RPBE": -34.9, "r²SCAN": -34.5, "PBEsol": -39.8}, "400 °C": {"RPBE": -20.2, "r²SCAN": -20.0, "PBEsol": -23.0}, "800 °C": {"RPBE": -13.4, "r²SCAN": -13.3, "PBEsol": -15.2}}, "log₁₀ of the solubility in this form, with vacancies in equilibrium": {"under F₂": {"100 °C": {"RPBE": -10.7, "r²SCAN": -5.7, "PBEsol": -11.6}, "400 °C": {"RPBE": -7.0, "r²SCAN": -4.2, "PBEsol": -7.5}, "800 °C": {"RPBE": -5.2, "r²SCAN": -3.4, "PBEsol": -5.5}}, "under HF and H₂": {"100 °C": {"RPBE": -46.4, "r²SCAN": -43.2, "PBEsol": -48.7}, "400 °C": {"RPBE": -26.9, "r²SCAN": -25.1, "PBEsol": -28.2}, "800 °C": {"RPBE": -17.8, "r²SCAN": -16.6, "PBEsol": -18.6}}}, "in RPBE": {"form": "The guest is on a site of Ni, 0.51 Å from its centre.", "guest's nearest atoms' distances, Å": {"Ni": [2.19, 2.19, 2.19, 2.61, 2.61, 2.61, 2.61, 2.61, 2.61]}, "guest's Bader charge, e": -0.7, "guest's Bader volume, Å³": 9.5, "guest's moment, μB": 0.05, "change in the cell's moment, μB": -0.1, "quanta of the guest's vibrations, meV": [16, 16, 20], "relaxation volume, Å³": 2.0, "strain energy of the fixed cell, eV": 0.0, "atoms around the guest (x y z from it, Å)": "Ni -1.53 1.53 0.33; Ni 0.33 1.53 -1.53; Ni -1.53 -0.33 -1.53; Ni -1.50 -2.11 0.31; Ni 2.11 1.50 0.31; Ni 0.31 -2.11 -1.50; Ni 2.11 -0.31 -1.50; Ni 0.31 1.50 2.11; Ni -1.50 -0.31 2.11; Ni 2.07 -2.07 0.30; Ni 0.30 -2.07 2.07; Ni 2.07 -0.30 2.07; Ni 0.30 3.26 0.30; Ni -3.26 -0.30 0.30; Ni 0.30 -0.30 -3.26"}}}, "run_times": ["a perfect crystal, relaxed in r²SCAN in VASP, 2 runs (1 atoms): 64 to 125 s each on 32 vCPUs (AMD EPYC).", "a perfect crystal, relaxed in PBEsol in VASP, 2 runs (1 atoms): 43 to 77 s each on 32 vCPUs (AMD EPYC, Intel Xeon).", "a perfect crystal, relaxed in RPBE in VASP, 3 runs (1 atoms): 54 to 93 s each on 32 vCPUs (AMD EPYC).", "a reference gas, relaxed in r²SCAN in VASP, with its vibrations, 3 runs (2 atoms): 197 to 355 s each on 16 vCPUs (AMD EPYC, Intel Xeon).", "a reference gas, relaxed in PBEsol in VASP, with its vibrations, 3 runs (2 atoms): 142 to 195 s each on 16 vCPUs (AMD EPYC, Intel Xeon).", "a reference gas, relaxed in RPBE in VASP, with its vibrations, 3 runs (2 atoms): 90 to 153 s each on 16 vCPUs (AMD EPYC).", "single points in RPBE in VASP, with Bader charges by critic2, and RPBE's levels on the fine mesh, 5 runs (107 to 109 atoms): 2,336 to 5,274 s each on 32 vCPUs (AMD EPYC, Intel Xeon).", "a r²SCAN single point in VASP, on the coarse mesh, 5 runs (107 to 109 atoms): 4,050 to 6,547 s each on 16 vCPUs (AMD EPYC).", "a PBEsol single point in VASP, on the coarse mesh, 5 runs (107 to 109 atoms): 1,776 to 2,116 s each on 16 vCPUs (AMD EPYC, Intel Xeon).", "a search for forms and paths with the learned potential PET-MAD-S 1.6, which only proposes structures (109 atoms): 1,066 s on 8 vCPUs (AMD EPYC).", "a search for forms and paths with the learned potential PET-OMAD-S 1.0, which only proposes structures (109 atoms): 326 s on 8 vCPUs (AMD EPYC).", "the choice of the next runs, with any further paths from the learned potential PET-MAD-S 1.6, 3 runs: 2 to 3 s each on 4 vCPUs (AMD EPYC, Intel Xeon).", "a RPBE single point in VASP, to screen a proposed structure, 9 runs (108 to 109 atoms): 974 to 3,529 s each on 16 vCPUs (AMD EPYC, Intel Xeon).", "a RPBE relaxation in VASP, with the guest's force constants, 4 runs (108 to 109 atoms): 3,136 to 10,255 s each on 32 vCPUs (AMD EPYC, Intel Xeon).", "a RPBE search for a saddle in VASP, with the guest's force constants and a descent to its ends (109 atoms): 12,502 s on 32 vCPUs (AMD EPYC).", "a search for single sites' forms with the learned potential PET-MAD-S 1.6, which only proposes structures (107 atoms): 148 s on 4 vCPUs (AMD EPYC).", "a search for single sites' forms with the learned potential PET-OMat-S 1.0, which only proposes structures (107 atoms): 85 s on 4 vCPUs (AMD EPYC).", "a RPBE relaxation in VASP (107 atoms): 1,691 s on 32 vCPUs (AMD EPYC).", "a search for the guest's forms at a vacancy with the learned potential PET-MAD-S 1.6, which only proposes structures (108 atoms): 689 s on 8 vCPUs (AMD EPYC).", "a search for the guest's forms at a vacancy with the learned potential PET-OMAD-S 1.0, which only proposes structures (108 atoms): 197 s on 8 vCPUs (AMD EPYC)."]}